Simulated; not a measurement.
{"material": "Fm-3m Pb(110) on F-43m TiPtGe(110)", "family": "metals on semiconductors and insulators", "design": {"substrate": "TiPtGe", "film": "Pb", "fit": 1}, "method": "One abrupt interface between two stoichiometric slabs in vacuum, at 0 K, with the film strained to the substrate. Indices are on the axes of each space group's standard setting. Each crystal was relaxed beforehand in r²SCAN+rVV10 in VASP. The learned potential PET-MAD ranked its faces and endings, and with D3 chose the arrangement, and but for magnetic metals and some other magnets set the film's thinning and inner displacements and each slab's far face, which DFT holds as they are. r²SCAN+rVV10 in our DFT code (PAW, 480 eV, dipole correction) relaxed up to 6 Å on each side of the interface, and the same atoms of each slab alone, for up to three pairs of endings. The values are those of the pair with the highest work of separation less the cost of its two cuts, which is the potential's less what the bare slabs gain in DFT. Band edges are those of the unstrained bulk crystals in HSE06, plus any spin–orbit shift from r²SCAN in VASP, lined up by the atoms' potentials in each slab's middle, and followed to the interface along any field there.", "check_against_measurements": {"summary": "The barriers were compared with published measurements on 249 pairs, whatever face was measured and with a pair's two barriers related by its measured gap, and were 0.45 eV off for electrons and 0.53 for holes (root mean square), with the largest misses on wide gaps. Their differences between two substrates under one metal beat predicting none, though for electrons only narrowly without the gaps of over 5 eV, but those between two metals on one substrate didn't: they were 0.44 eV off against 0.38, though 70% of those measured at 0.2 eV or more had the right sign. The works were compared with those of 62 pairs, mostly from liquid drops on ceramics or glass and then raised by 28% (the median by which the solid metals' calculated surface energies exceed their liquids' measured surface tensions), and were 0.76 J/m² too high on average, most of all on nitrides, SiC and diamond, and their differences were worse than predicting none (1.04 against 0.54 J/m²). The dipole is unchecked. Where two metals' barriers were calculated to differ by 0.65 eV or more, the measured difference was typically a third of that, so a ranking of metals is the calculation's, and may not hold in real contacts. The 25 electron barriers that were calculated at 0.6 eV or less, with 1.5 eV or more for holes, were 0.5 eV too low on average. About a fifth of the library was added after this comparison: most of its magnets, ordered alloys and semimetals, every crystal of over 24 atoms, and those with Pr, Nd or a noble gas. Eleven electron barriers with those metals, seven of them Cr's, were then 0.77 eV off, or 0.43 without Cr on BN, which was 2.2 eV too low. Three more were stopped unfinished.", "properties": {"electron barrier": {"bar": "missed, with an error in a change of substrate of 0.63 eV, against a bar of 0.40 and 1.31 for predicting no change", "least_change_taken_as_resolved": "0.65 eV"}, "hole barrier": {"bar": "missed, with an error in a change of substrate of 0.80 eV, against a bar of 0.40 and 1.71 for predicting no change", "least_change_taken_as_resolved": "0.8 eV"}}, "failed": {"a barrier's change between two metals on one substrate": "an error of 0.44 eV, against a bar of 0.40 and 0.38 for predicting no change", "work of separation": "an error in a change of 1.04 J/m², against a bar of 0.45 and 0.54 for predicting no change"}}, "known_limit": "Against measurements of liquid metals on crystals with a gap, this method's works of separation did worse than predicting no change. They are those of ideal, clean faces, and can be many times the measured ones, above all on diamond, SiC and nitrides. Our DFT code often warns that a k-mesh, which is shifted off Γ, lacks the crystal's symmetry. For 107 bulk crystals with that warning, the HSE06 gaps were within 0.1 eV of VASP's. Its effect on the slabs is untested.", "warnings": ["Nothing tests how far the two crystals would react in time, or whether this interface could be grown. Other faces, endings or oxygen contents can give very different values."], "caution": "Some of these results are doubtful; see the notes after them.", "substrate": {"formula": "TiPtGe", "space_group": "F-43m", "lattice_lengths_A": [5.937, 5.937, 5.937], "face": "(110)", "cells_in_the_ending": 1, "outer_planes_before_relaxing": "TiPtGe, TiPtGe at 2.1 Å", "on_the_relaxed_bare_face": "each element's outermost atom lies at a depth of 0.0 Å for Ge, 0.1 Å for Ti and 0.2 Å for Pt", "hse06_gap_eV": 1.5, "r2scan_rvv10_gap_without_spin_orbit_coupling_eV": 1.1, "spin_orbit_coupling_included": true, "bare_ionisation_energy_eV": 4.76, "bare_electron_affinity_eV": 3.26}, "film": {"formula": "Pb", "space_group": "Fm-3m", "lattice_lengths_A": [4.963, 4.963, 4.963], "face": "(110)", "cells_in_the_ending": 1, "outer_planes_before_relaxing": "Pb, Pb at 1.8 Å", "note": "The lattice lengths are the unstrained crystal's, and the bare levels the strained film's.", "bare_work_function_eV": 3.89}, "fit": "3 cells of Pb(110) on 2 of TiPtGe(110), with [1-1-2] along [001], in 49.8 Å² and 87 atoms; the film is strained by −2.3% and −2.3% in the plane and +3.5% along its normal", "values": {"electron_barrier_eV": 0.88, "hole_barrier_eV": 0.62, "work_of_separation_J_per_m2": 1.73, "shortest_distance_across_A": 2.9, "interface_dipole_eV": -0.25}, "standard_errors": {}, "definitions": {"electron_barrier_eV": "The substrate's conduction edge less the Fermi level.", "hole_barrier_eV": "The Fermi level less the substrate's valence edge.", "work_of_separation_J_per_m2": "The energy to part the interface into two relaxed slabs, with the film still strained.", "shortest_distance_across_A": "The shortest distance between an atom of the substrate and one of the film.", "interface_dipole_eV": "How far joining raises the film's levels against the substrate's, from where a common vacuum level puts them."}, "search": ["the learned potential PET-MAD, with D3's dispersion, relaxed 32 placings, and has a work of separation of 1.75 J/m² for this one", "TiPtGe ends, before relaxing and in one cell of its face, in TiPtGe, TiPtGe at 2.1 Å"], "other_endings": [], "bonding": "shortest distance across 2.90 Å (Pb–Pt, the film's atom first); contacts within 1.17 times their covalent radii and 0.7 Å of both atoms' shortest: Pb–Pt 8.0 per nm² at 2.90–3.14 Å, Pb–Ge 8.0 per nm² at 2.91–3.01 Å, Pb–Ti 12.0 per nm² at 3.16–3.48 Å", "structure": {"cell_A": [[0.0, 5.937, 0.0], [-8.396, 0.0, 0.0], [0.0, 0.0, 48.0]], "symbols": "Ti Pt Ge Ti Pt Ge Ti Pt Ge Ti Pt Ge Ti Pt Ge Ti Pt Ge Ti Pt Ge Ti Pt Ge Ti Pt Ge Ti Pt Ge Ti Pt Ge Ti Pt Ge Ti Pt Ge Ti Pt Ge Ti Pt Ge Ti Pt Ge Ti Pt Ge Ti Pt Ge Ti Pt Ge Ti Pt Ge Ti Pt Ge Ti Pt Ge Pb Pb Pb Pb Pb Pb Pb Pb Pb Pb Pb Pb Pb Pb Pb Pb Pb Pb Pb Pb Pb", "substrate_atoms": 66, "positions_from_the_learned_potential_A": [[-4.2, 5.91, 7.04], [-2.1, 4.44, 7.11], [-4.2, 2.99, 6.95], [-2.1, 2.96, 9.07], [-4.2, 1.47, 9.1], [-2.1, 0.02, 9.11], [-4.2, 0.0, 11.19], [-2.1, 4.46, 11.17], [-4.2, 2.97, 11.19], [-2.1, 2.97, 13.27], [-4.2, 1.48, 13.27], [-2.1, 0.0, 13.27], [-4.2, 0.0, 15.37], [-2.1, 4.45, 15.37], [-4.2, 2.97, 15.37], [-2.1, 2.97, 17.47], [-4.2, 1.48, 17.47], [-2.1, 0.0, 17.47], [-4.2, 0.0, 19.57], [-2.1, 4.45, 19.57], [-4.2, 2.97, 19.57], [-2.1, 2.97, 21.67], [-4.2, 1.48, 21.67], [-2.1, 0.0, 21.67], [-4.2, 0.0, 23.76], [-2.1, 4.45, 23.77], [-4.2, 2.97, 23.75], [-2.1, 2.98, 25.85], [-4.2, 1.47, 25.84], [-2.1, 0.01, 25.85], [-4.19, 0.1, 28.04], [-2.1, 4.54, 27.96], [-4.17, 3.06, 27.82], [-8.39, 5.91, 7.04], [-6.3, 4.44, 7.11], [-8.4, 2.99, 6.95], [-6.3, 2.96, 9.07], [-0.0, 1.47, 9.1], [-6.3, 0.02, 9.11], [-8.4, 0.0, 11.19], [-6.3, 4.46, 11.17], [-8.4, 2.97, 11.19], [-6.3, 2.97, 13.27], [-8.4, 1.48, 13.27], [-6.3, 0.0, 13.27], [0.0, 0.0, 15.37], [-6.3, 4.45, 15.37], [0.0, 2.97, 15.37], [-6.3, 2.97, 17.47], [0.0, 1.48, 17.47], [-6.3, 0.0, 17.47], [0.0, 0.0, 19.57], [-6.3, 4.45, 19.57], [0.0, 2.97, 19.57], [-6.3, 2.97, 21.67], [0.0, 1.48, 21.67], [-6.3, 0.0, 21.67], [-0.0, 5.93, 23.75], [-6.3, 4.45, 23.77], [-0.0, 2.97, 23.74], [-6.3, 2.98, 25.85], [-0.01, 1.48, 25.82], [-6.31, 0.02, 25.84], [-0.03, 0.11, 28.04], [-6.3, 4.53, 27.92], [-0.02, 3.0, 27.86], [-7.5, 5.32, 41.05], [-7.51, 2.35, 39.49], [-7.5, 5.32, 37.62], [-7.51, 2.36, 35.84], [-7.48, 5.3, 34.09], [-7.72, 2.36, 32.49], [-6.99, 5.04, 30.71], [-1.9, 1.36, 41.05], [-1.91, 4.33, 39.49], [-1.91, 1.36, 37.62], [-1.91, 4.33, 35.84], [-1.96, 1.34, 34.07], [-1.79, 4.85, 30.92], [-2.14, 1.98, 29.77], [-4.7, 3.34, 41.05], [-4.71, 0.38, 39.49], [-4.7, 3.34, 37.62], [-4.71, 0.38, 35.84], [-4.64, 3.38, 33.72], [-4.43, 0.36, 32.13], [-6.22, 2.05, 29.64]], "relaxed_positions_A": [[-4.2, 5.91, 7.04], [-2.1, 4.44, 7.11], [-4.2, 2.99, 6.95], [-2.1, 2.96, 9.07], [-4.2, 1.47, 9.1], [-2.1, 0.02, 9.11], [-4.2, 0.0, 11.19], [-2.1, 4.46, 11.17], [-4.2, 2.97, 11.19], [-2.1, 2.97, 13.27], [-4.2, 1.48, 13.27], [-2.1, 0.0, 13.27], [-4.2, 0.0, 15.37], [-2.1, 4.45, 15.37], [-4.2, 2.97, 15.37], [-2.1, 2.97, 17.47], [-4.2, 1.48, 17.47], [-2.1, 0.0, 17.47], [-4.2, 0.0, 19.57], [-2.1, 4.45, 19.57], [-4.2, 2.97, 19.57], [-2.1, 2.97, 21.67], [-4.2, 1.48, 21.67], [-2.1, 0.0, 21.67], [-4.19, -0.0, 23.77], [-2.1, 4.46, 23.77], [-4.19, 2.97, 23.76], [-2.08, 2.99, 25.86], [-4.19, 1.48, 25.85], [-2.08, 0.03, 25.86], [-4.17, 0.11, 28.04], [-2.08, 4.57, 27.94], [-4.14, 3.07, 27.84], [-8.39, 5.91, 7.04], [-6.3, 4.44, 7.11], [-8.4, 2.99, 6.95], [-6.3, 2.96, 9.07], [-0.0, 1.47, 9.1], [-6.3, 0.02, 9.11], [-8.4, 0.0, 11.19], [-6.3, 4.46, 11.17], [-8.4, 2.97, 11.19], [-6.3, 2.97, 13.27], [-8.4, 1.48, 13.27], [-6.3, 0.0, 13.27], [0.0, 0.0, 15.37], [-6.3, 4.45, 15.37], [0.0, 2.97, 15.37], [-6.3, 2.97, 17.47], [0.0, 1.48, 17.47], [-6.3, 0.0, 17.47], [0.0, 0.0, 19.57], [-6.3, 4.45, 19.57], [0.0, 2.97, 19.57], [-6.3, 2.97, 21.67], [0.0, 1.48, 21.67], [-6.3, 0.0, 21.67], [0.01, 5.93, 23.76], [-6.29, 4.46, 23.77], [0.0, 2.97, 23.75], [-6.29, 2.98, 25.87], [0.01, 1.48, 25.82], [-6.3, 0.03, 25.87], [0.0, 0.13, 28.07], [-6.28, 4.53, 27.93], [-0.02, 2.97, 27.9], [-7.53, 5.29, 41.02], [-7.54, 2.32, 39.46], [-7.53, 5.29, 37.59], [-7.53, 2.33, 35.81], [-7.57, 5.29, 34.06], [-7.74, 2.29, 32.37], [-6.96, 4.99, 30.7], [-1.93, 1.33, 41.02], [-1.94, 4.3, 39.46], [-1.93, 1.33, 37.59], [-1.94, 4.3, 35.81], [-1.98, 1.36, 34.1], [-1.76, 4.99, 30.87], [-2.15, 2.06, 29.83], [-4.73, 3.31, 41.02], [-4.74, 0.35, 39.46], [-4.73, 3.31, 37.59], [-4.73, 0.35, 35.81], [-4.81, 3.24, 33.81], [-4.47, 0.25, 32.2], [-6.18, 1.98, 29.61]], "largest_force_eV_per_A": 0.028}, "notes_on_the_results": {"warnings": ["Alone, the slab of TiPtGe has states deep in its gap, as a face that isn't fully reconstructed does. Its bare levels, the dipole and the work may therefore be far from a real surface's, and so may the line-up where the crystals hardly bond.", "The joined cell has rearranged, moving an atom of Pb in Pb by 2.1 Å, and another search could end elsewhere."]}, "run_times": ["structure search with the learned potential PET-MAD and D3 (87 atoms): 122 s on 16 vCPUs (AMD EPYC).", "r²SCAN+rVV10 potentials and edges of a bulk crystal in our DFT code (3 atoms): 5 s on 16 vCPUs (AMD EPYC).", "HSE06 band edges of a bulk crystal in our DFT code (3 atoms): 8 s on 16 vCPUs (AMD EPYC).", "r²SCAN+rVV10 relaxation of a slab in our DFT code, 3 runs (21 to 87 atoms): 32 to 380 s each on 16 vCPUs (Intel Xeon).", "r²SCAN+rVV10 single point of a slab in our DFT code, 3 runs (21 to 87 atoms): 39 to 342 s each on 16 vCPUs (Intel Xeon)."]}